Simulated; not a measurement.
{"film": "amorphous InGaZnO₄ of low density (4.75 g/cm³)", "defect": "an oxygen vacancy", "series": "Oxygen vacancies in amorphous InGaZnO₄ of low density (4.75 g/cm³), from site to site", "method": "Plane-wave PAW DFT in our DFT code, at the one k-point (¼, ¼, ¼) and at the film's own fixed lattice. r²SCAN found the structures, with the middle of a smooth cutoff at 330 eV in the searches and then at 540 eV. HSE06, DD-PBE0 and HISS are single points at those structures, at 510 eV. DD-PBE0 has 1/ε∞ = 0.337 of exact exchange, by the film's calculated ε∞, and HISS is a double range-separated hybrid. An even number of electrons was relaxed without spin, and then tested for a lower magnetic state in r²SCAN, but in the hybrids only at saddles with a narrow gap. \"HSE06, relaxed\" is no single point, but has each structure converged again in HSE06. At each charge DFT relaxed starting structures about the site, and for a full shell that stayed there a learned potential proposed more. The lowest form at the site was taken, which needn't be the lowest in the cell. Where hops were searched, it then settled, step by step, into any lower minimum that it reaches with its electrons kept, either over less than 0.2 eV or, if that minimum is no hop away, by a way no higher than its lowest hop. Values are for the settled form unless they say otherwise. A vacancy lies at that O site of the perfect film which is left over when all O are matched to those by the least movement, so it can move while trapped electrons stay on some of the same metals. An ionised one often settles at another site, and its main level then includes that move. Annealing, which wasn't done, would let an ionised one find lower sites and the glass close up further about it, and so raise its levels. A hop moves an O or H by over 1.5 Å to another site, or changes what an H is bonded to. It keeps any trapped electrons at every minimum and saddle on its way, and in r²SCAN has a barrier back of at least 0.15 eV. Its barrier is r²SCAN's highest saddle over the start, with no zero-point energy or correction for images. Where it has several, those within 0.1 eV of that one were tested too, and some lower ones, as where its prefactor is large. Its rate adds the waiting time over any of them that lengthens the wait by a quarter or more in some method. An untested one may still be the slowest. A rate is along that one way, and counts no time in any minimum but the start. A hop's end may fall further. A single hop may be undone, so these aren't the activation energies of diffusion. Climbing-image nudged elastic bands (NEBs) ran towards the likeliest neighbouring minima. A saddle was sought at each hump, and any that converged was relaxed down both sides, until saddles, or NEBs with no hump, joined the two ends, or a few rounds had run. The lowest hops found are given, with each sort of end in turn. Rates are from harmonic transition-state theory with quantum modes and no thermal expansion, times Skodje and Truhlar's tunnelling factor for a parabolic barrier. A prefactor is one saddle's rate divided by exp(−barrier/kT), so it includes the zero-point energy, which the barrier leaves out. Every method's rate has r²SCAN's prefactor, in which any other mode within 15 cm⁻¹ of zero counts as 15. The modes are the whole cell's, at the lower cutoff. Structures and charges are r²SCAN's. In, Ga and Zn count as bonded to O within 2.65, 2.35 and 2.5 Å, and to H within 2.45, 2.2 and 2.25. A bond to O is broken or made if it passes that by 0.15 Å on both sides. Coordinates are in Å from the O, the vacant site, the H or the middle of two H.", "film's_making": "The film is modelled by 8 cubic, periodic and stoichiometric cells of 168 atoms, with no surface and no hydrogen of their own. A learned potential cooled each from a melt, at 10 K/ps from 1,900 to 700 K, in a swollen box that it then released, which left it less dense, with wider voids. r²SCAN relaxed the cells to zero pressure, though a cube keeps a shear stress of about 1 GPa, and aged them: it put a vacancy (neutral, and +2) or a proton at each O, or a hydride beside each metal atom, relaxed, undid that and relaxed again, and kept any form that was over 0.04 eV lower with no O–O or metal–metal bond. A wider search can still find lower ones. A sputtered or ALD film isn't made so, and its structure may differ.", "known_errors": "At 34 sites r²SCAN's search was repeated with twice the effort and another seed. Of their 50 lowest barriers, 37 stayed within 0.05 eV. The rest moved by a median of 24%, and three several-fold, mostly as the defect began in another form. At the full cutoff and with opposite finite differences, 12 hops' r²SCAN prefactors moved by 0.08 of a decade (root mean square; 20%), but the harmonic approximation itself wasn't tested. Converged again in cells eight times as large, in r²SCAN at the lower cutoff, 61 barriers moved by 0.10 eV (root mean square; 12% of their mean), and most where the defect rearranges the film widely. Nine more had saddles whose filled level lay over r²SCAN's conduction edge or within 0.3 eV of it, and at least four of those ionised. Even with their electrons kept at the defect, the nine fell by 25% on average (17% in HSE06 at those structures), and two by over 75%. At the same structures, 31 r²SCAN barriers differed in VASP by 0.05 eV (root mean square; 6%). Against the RPA at the same structures, 36 barriers of defects with H were on average 12% lower in r²SCAN, and 7 to 8% in HSE06 and DD-PBE0, while HISS's scattered by 12%. For 24 of bare vacancies, the root mean square difference was 5% in HSE06 and DD-PBE0, 10% in r²SCAN and 14% in HISS. ", "lab_check": "We found no measured barrier or rate that is known to be this defect's, so these values are unchecked. Models of films' anneals and transistors' drift that were built on like calculations have missed their tests against measurements.", "cell": {"atoms": "In24 Ga24 Zn24 O96", "side_Å": 13.74, "film's_density_g/cm³": 4.75}, "site": "cell 7, site 124 (In3Ga), an O that was chosen at random, apart from its cell's others", "note_on_the_runs": "A run of rough relaxations has up to four, with the time of all and the steps of the longest.", "run_times": ["rough r²SCAN relaxations of a search, in our DFT code, 5 runs (167 atoms): 401 to 752 s each on 8 vCPUs (AMD EPYC).", "rough r²SCAN bands, with their saddles and descents, in our DFT code, 44 runs (167 atoms): 113 to 2,739 s each on 8 vCPUs (AMD EPYC, Intel Xeon).", "a rough r²SCAN saddle and its descents, in our DFT code, 2 runs (167 atoms): 503 to 626 s each on 4 vCPUs (AMD EPYC 9755).", "r²SCAN saddle search and single point, in our DFT code, 4 runs (167 atoms): 405 to 989 s each on 8 vCPUs (AMD EPYC 9755, Intel Xeon).", "single points in HSE06, DD-PBE0, HISS, with the search for lower states, in our DFT code, 6 runs (167 atoms): 41 to 74 s each on one H100.", "HSE06 saddle search and single point, in our DFT code, 3 runs (167 atoms): 35 to 41 s each on one H100.", "r²SCAN relaxation and single point, in our DFT code, 3 runs (167 atoms): 194 to 350 s each on 8 vCPUs (AMD EPYC, AMD EPYC 9755, Intel Xeon).", "HSE06 relaxation and single point, in our DFT code, 3 runs (167 atoms): 24 to 34 s each on one H100.", "the whole cell's rough r²SCAN force constants, by finite differences, in our DFT code, 5 runs (167 atoms): 189 to 248 s each on one H100.", "rough r²SCAN relaxations of a search, in our DFT code (167 atoms): 661 s on 4 vCPUs (AMD EPYC).", "single points in r²SCAN, HSE06, DD-PBE0, HISS, with the search for lower states, in our DFT code, 2 runs (167 atoms): 42 to 43 s each on one H100."]}